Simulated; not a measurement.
{"material": "P6₃/mmc YCuO₂(10-10) on Fm-3m MgSe(100)", "family": "junctions of semiconductors and insulators", "design": {"substrate": "MgSe", "film": "YCuO2", "fit": 1}, "method": "One abrupt interface between two stoichiometric slabs in vacuum, at 0 K, with the film strained to the substrate. Indices are on the axes of each space group's standard setting. Each crystal was relaxed beforehand in r²SCAN+rVV10 in VASP. The learned potential PET-MAD ranked its faces and endings, and with D3 chose the arrangement, and but for magnetic metals and some other magnets set the film's thinning and inner displacements and each slab's far face, which DFT holds as they are. r²SCAN+rVV10 in our DFT code (PAW, 480 eV, dipole correction) relaxed up to 6 Å on each side of the interface, and the same atoms of each slab alone, for up to three pairs of endings. The values are those of the pair with the highest work of separation less the cost of its two cuts, which is the potential's less what the bare slabs gain in DFT. Band edges are those of the unstrained bulk crystals in HSE06, plus any spin–orbit shift from r²SCAN in VASP, lined up by the atoms' potentials in each slab's middle, and followed to the interface along any field there.", "check_against_measurements": {"summary": "The valence offsets were compared with published measurements on 103 pairs, whatever face was measured, and the conduction offsets on 40, many of them derived from measured gaps. They were 0.91 and 0.93 eV off (root mean square). Half of the valence offsets were within 0.38 eV, but 19 missed by over 1 eV, and the worst by 3.9 eV. Sorted afterwards, those with a face that is said to be made neutral by a partly filled plane, or with a warning of a field, did no better than predicting no change, and those with a gap of over 6 eV were about 1.2 eV off. The work and the dipole are unchecked. About a fifth of the library was added after this comparison: most of its magnets, ordered alloys and semimetals, every crystal of over 24 atoms, and those with Pr, Nd or a noble gas.", "properties": {"valence offset": {"bar": "missed, with a mean error in a change of 0.92 eV, against a bar of 0.35 and 1.76 for predicting no change", "least_change_taken_as_resolved": "0.95 eV"}, "conduction offset": {"bar": "missed, with a mean error in a change of 0.70 eV, against a bar of 0.35 and 1.42 for predicting no change", "least_change_taken_as_resolved": "0.95 eV"}}}, "known_limit": "Our DFT code often warns that a k-mesh, which is shifted off Γ, lacks the crystal's symmetry. For 107 bulk crystals with that warning, the HSE06 gaps were within 0.1 eV of VASP's. Its effect on the slabs is untested.", "warnings": ["Nothing tests how far the two crystals would react in time, or whether this interface could be grown. Other faces, endings or oxygen contents can give very different values."], "substrate": {"formula": "MgSe", "space_group": "Fm-3m", "lattice_lengths_A": [5.451, 5.451, 5.451], "face": "(100)", "cells_in_the_ending": 1, "outer_planes_before_relaxing": "MgSe, MgSe at 2.7 Å", "on_the_relaxed_bare_face": "each element's outermost atom lies at a depth of 0.0 Å for Se and 0.2 Å for Mg", "hse06_gap_eV": 2.54, "r2scan_rvv10_gap_without_spin_orbit_coupling_eV": 2.47, "spin_orbit_coupling_included": true, "bare_ionisation_energy_eV": 5.5, "bare_electron_affinity_eV": 2.96}, "film": {"formula": "YCuO2", "space_group": "P6_3/mmc", "lattice_lengths_A": [3.519, 3.519, 11.347], "face": "(10-10)", "cells_in_the_ending": 1, "outer_planes_before_relaxing": "CuO₂, Y₂ at 1.0 Å, CuO₂ at 2.0 Å", "on_the_relaxed_bare_face": "each element's outermost atom lies at a depth of 0.0 Å for O, 0.0 Å for Cu and 1.0 Å for Y", "note": "The lattice lengths are the unstrained crystal's, and the bare levels the strained film's.", "hse06_gap_eV": 3.93, "r2scan_rvv10_gap_without_spin_orbit_coupling_eV": 2.94, "spin_orbit_coupling_included": true, "bare_ionisation_energy_eV": 5.97, "bare_electron_affinity_eV": 2.05}, "fit": "3 cells of YCuO₂(10-10) on 8 of MgSe(100), with [0001] along [001], in 118.9 Å² and 256 atoms; the film is strained by +3.3% and −3.9% in the plane and +0.9% along its normal", "values": {"valence_offset_eV": -0.59, "conduction_offset_eV": 0.8, "work_of_separation_J_per_m2": 0.61, "shortest_distance_across_A": 2.05, "interface_dipole_eV": -0.12, "alignment": "straddling (type I), with the lower conduction edge in MgSe and the higher valence edge in MgSe"}, "standard_errors": {}, "definitions": {"valence_offset_eV": "The film's valence edge less the substrate's.", "conduction_offset_eV": "The film's conduction edge less the substrate's.", "work_of_separation_J_per_m2": "The energy to part the interface into two relaxed slabs, with the film still strained.", "shortest_distance_across_A": "The shortest distance between an atom of the substrate and one of the film.", "interface_dipole_eV": "How far joining raises the film's levels against the substrate's, from where a common vacuum level puts them."}, "search": ["the learned potential PET-MAD, with D3's dispersion, relaxed 32 placings, and has a work of separation of 0.67 J/m² for this one", "MgSe ends, before relaxing and in one cell of its face, in MgSe, MgSe at 2.7 Å", "YCuO₂ ends, before relaxing and in one cell of its face, in CuO₂, Y₂ at 1.0 Å, CuO₂ at 2.0 Å"], "other_endings": [], "bonding": "shortest distance across 2.05 Å (O–Mg, the film's atom first); contacts within 1.17 times their covalent radii and 0.7 Å of both atoms' shortest: O–Mg 4.2 per nm² at 2.05–2.08 Å, Cu–Se 0.8 per nm² at 2.57 Å, Y–Se 5.9 per nm² at 3.14–3.47 Å, Y–Mg 1.7 per nm² at 3.64–3.79 Å", "structure": {"cell_A": [[7.709, 7.709, 0.0], [-7.709, 7.709, 0.0], [0.0, 0.0, 50.4]], "symbols": "Mg Se Mg Se Mg Se Mg Se Mg Se Mg Se Mg Se Mg Se Mg Se Mg Se Mg Se Mg Se Mg Se Mg Se Mg Se Mg Se Mg Se Mg Se Mg Se Mg Se Mg Se Mg Se Mg Se Mg Se Mg Se Mg Se Mg Se Mg Se Mg Se Mg Se Mg Se Mg Se Mg Se Mg Se Mg Se Mg Se Mg Se Mg Se Mg Se Mg Se Mg Se Mg Se Mg Se Mg Se Mg Se Mg Se Mg Se Mg Se Mg Se Mg Se Mg Se Mg Se Mg Se Mg Se Mg Se Mg Se Cu O O Y Y Cu O O Cu O O Y Y Cu O O Cu O O Y Y Cu O O Cu O O Y Y Cu O O Cu O O Y Y Cu O O Cu O O Y Y Cu O O Cu O O Y Y Cu O O Cu O O Y Y Cu O O Cu O O Y Y Cu O O Cu O O Y Y Cu O O Cu O O Y Y Cu O O Cu O O Y Y Cu O O Cu O O Y Y Cu O O Cu O O Y Y Cu O O Cu O O Y Y Cu O O Cu O O Y Y Cu O O Cu O O Y Y Cu O O Cu O O Y Y Cu O O", "substrate_atoms": 112, "positions_from_the_learned_potential_A": [[-3.85, 7.71, 7.52], [-1.92, 5.77, 7.31], [-1.93, 5.78, 10.05], [-3.86, 7.71, 10.15], [-3.85, 7.71, 12.84], [-1.93, 5.78, 12.84], [-1.93, 5.78, 15.57], [-3.85, 7.71, 15.57], [-3.85, 7.71, 18.29], [-1.93, 5.78, 18.29], [-1.93, 5.74, 21.01], [-3.83, 7.71, 21.09], [3.73, 11.54, 23.96], [-1.81, 5.75, 23.66], [-3.85, 11.56, 7.52], [-1.92, 9.63, 7.31], [-1.93, 9.64, 10.05], [-3.86, 11.56, 10.15], [-3.85, 11.56, 12.84], [-1.93, 9.64, 12.84], [-1.93, 9.64, 15.57], [-3.85, 11.56, 15.57], [-3.85, 11.56, 18.29], [-1.93, 9.64, 18.29], [-1.98, 9.6, 21.01], [-3.82, 11.59, 20.98], [-3.75, 7.58, 24.0], [-1.93, 9.68, 24.08], [0.01, 3.85, 7.52], [-5.78, 9.63, 7.31], [1.93, 1.93, 10.05], [-0.0, 3.85, 10.15], [0.0, 3.85, 12.84], [-5.78, 9.64, 12.84], [-5.78, 9.64, 15.57], [0.0, 3.85, 15.57], [0.0, 3.85, 18.29], [-5.78, 9.64, 18.29], [1.89, 1.91, 21.06], [0.08, 3.92, 20.96], [-0.02, 15.34, 23.94], [-5.75, 9.66, 23.7], [0.01, 7.71, 7.52], [1.93, 5.77, 7.31], [1.93, 5.78, 10.05], [-0.0, 7.71, 10.15], [0.0, 7.71, 12.84], [1.93, 5.78, 12.84], [1.93, 5.78, 15.57], [0.0, 7.71, 15.57], [0.0, 7.71, 18.29], [1.93, 5.78, 18.29], [1.94, 5.79, 21.0], [0.02, 7.74, 21.0], [0.01, 3.86, 23.9], [1.97, 5.8, 24.24], [0.01, 11.56, 7.52], [1.93, 9.63, 7.31], [1.93, 9.64, 10.05], [-0.0, 11.56, 10.15], [0.0, 11.56, 12.84], [1.93, 9.64, 12.84], [1.93, 9.64, 15.57], [0.0, 11.56, 15.57], [0.0, 11.56, 18.29], [1.93, 9.64, 18.29], [1.98, 9.64, 21.05], [-0.05, 11.51, 20.97], [0.02, 7.67, 23.57], [1.79, 9.57, 23.96], [-7.7, 7.71, 7.52], [1.93, 13.48, 7.31], [-5.78, 5.78, 10.05], [-0.0, 15.42, 10.15], [0.0, 15.42, 12.84], [1.93, 13.49, 12.84], [-5.78, 5.78, 15.57], [0.0, 15.42, 15.57], [0.0, 15.42, 18.29], [1.93, 13.49, 18.29], [-5.77, 5.8, 21.02], [-0.01, 15.37, 21.03], [-0.09, 11.52, 23.49], [1.82, 13.41, 23.71], [3.86, 7.71, 7.52], [-1.92, 13.48, 7.31], [5.78, 5.78, 10.05], [3.85, 7.71, 10.15], [3.85, 7.71, 12.84], [-1.93, 13.49, 12.84], [-1.93, 13.49, 15.57], [3.85, 7.71, 15.57], [3.85, 7.71, 18.29], [-1.93, 13.49, 18.29], [5.76, 5.84, 21.07], [3.81, 7.68, 21.11], [3.79, 3.86, 23.55], [5.66, 5.68, 23.97], [-3.85, 3.85, 7.52], [5.79, 9.63, 7.31], [-1.93, 1.93, 10.05], [3.85, 11.56, 10.15], [3.85, 11.56, 12.84], [5.78, 9.64, 12.84], [-1.93, 1.93, 15.57], [3.85, 11.56, 15.57], [3.85, 11.56, 18.29], [5.78, 9.64, 18.29], [-1.88, 1.97, 20.88], [3.81, 11.56, 21.04], [4.04, 7.96, 23.91], [-1.82, 2.03, 23.38], [3.84, 5.51, 43.09], [2.58, 4.24, 43.09], [5.12, 6.77, 43.09], [-4.38, 10.13, 42.13], [-0.77, 13.73, 42.13], [-5.15, 6.79, 41.05], [-3.89, 8.05, 41.14], [1.31, 13.24, 41.14], [-2.58, 11.93, 40.06], [-3.84, 10.68, 40.07], [-1.31, 13.18, 40.07], [1.89, 3.56, 39.07], [5.81, 7.46, 39.08], [-6.43, 8.08, 38.06], [-5.18, 9.34, 38.06], [0.03, 14.52, 38.06], [3.85, 5.51, 37.02], [2.59, 4.24, 37.02], [5.1, 6.77, 37.02], [-4.5, 10.0, 36.0], [-0.65, 13.86, 36.0], [-5.14, 6.79, 34.98], [-3.89, 8.06, 34.98], [1.31, 13.23, 34.98], [-2.58, 11.93, 33.95], [-3.83, 10.67, 33.94], [-1.32, 13.2, 33.94], [1.92, 3.58, 32.92], [5.78, 7.43, 32.93], [-6.43, 8.08, 31.91], [-5.18, 9.34, 31.91], [0.03, 14.52, 31.91], [3.85, 5.49, 30.88], [2.53, 4.29, 30.85], [5.17, 6.7, 30.87], [-4.56, 10.05, 29.85], [-0.56, 13.87, 29.86], [-5.02, 6.88, 28.71], [-3.77, 8.16, 28.86], [1.47, 13.27, 28.81], [-2.46, 11.99, 27.98], [-3.9, 11.0, 27.92], [-1.03, 13.03, 27.79], [1.73, 3.52, 26.79], [5.64, 7.12, 26.86], [-6.47, 8.11, 26.5], [-5.15, 9.26, 26.61], [-0.07, 14.75, 25.9], [-1.29, 10.65, 43.09], [-2.56, 9.38, 43.09], [-0.02, 11.91, 43.09], [-1.81, 7.56, 42.13], [1.8, 11.16, 42.13], [-2.58, 4.22, 41.05], [-1.32, 5.48, 41.14], [3.88, 10.67, 41.14], [-0.01, 9.36, 40.06], [-1.27, 8.11, 40.07], [1.26, 10.61, 40.07], [-3.25, 8.7, 39.07], [0.67, 12.6, 39.08], [-3.86, 5.51, 38.06], [-2.61, 6.77, 38.06], [2.6, 11.95, 38.06], [-1.29, 10.65, 37.02], [-2.55, 9.38, 37.02], [-0.03, 11.91, 37.02], [-1.93, 7.44, 36.0], [1.92, 11.29, 36.0], [-2.58, 4.22, 34.98], [-1.32, 5.49, 34.98], [3.88, 10.66, 34.98], [-0.01, 9.36, 33.95], [-1.26, 8.1, 33.94], [1.25, 10.63, 33.94], [-3.22, 8.72, 32.92], [0.64, 12.57, 32.93], [-3.86, 5.51, 31.91], [-2.61, 6.77, 31.91], [2.6, 11.95, 31.91], [-1.28, 10.68, 30.86], [-2.55, 9.44, 30.88], [0.01, 11.91, 30.83], [-1.91, 7.48, 29.87], [1.93, 11.26, 29.85], [-2.7, 4.13, 28.8], [-1.49, 5.44, 28.84], [3.82, 10.51, 28.76], [0.01, 9.33, 27.82], [-1.15, 7.99, 27.75], [1.16, 10.71, 27.73], [-3.06, 9.05, 26.93], [0.93, 12.76, 26.77], [-3.89, 5.6, 26.24], [-3.1, 7.17, 25.91], [3.16, 11.67, 25.94], [1.27, 8.08, 43.09], [0.01, 6.81, 43.09], [2.55, 9.34, 43.09], [0.76, 5.0, 42.13], [4.37, 8.59, 42.13], [-0.01, 1.65, 41.05], [1.25, 2.91, 41.14], [6.45, 8.1, 41.14], [2.56, 6.79, 40.06], [1.3, 5.54, 40.07], [3.83, 8.04, 40.07], [-0.68, 6.13, 39.07], [3.24, 10.03, 39.08], [-1.29, 2.94, 38.06], [-0.04, 4.2, 38.06], [5.17, 9.38, 38.06], [1.28, 8.08, 37.02], [0.02, 6.81, 37.02], [2.54, 9.34, 37.02], [0.64, 4.87, 36.0], [4.49, 8.72, 36.0], [-0.01, 1.65, 34.98], [1.25, 2.92, 34.98], [6.45, 8.09, 34.98], [2.56, 6.79, 33.95], [1.31, 5.53, 33.94], [3.82, 8.06, 33.94], [-0.65, 6.15, 32.92], [3.21, 10.0, 32.93], [-1.29, 2.94, 31.91], [-0.04, 4.2, 31.91], [5.17, 9.38, 31.91], [1.27, 8.06, 30.86], [0.01, 6.81, 30.85], [2.53, 9.32, 30.88], [0.56, 4.85, 29.84], [4.49, 8.65, 29.89], [-0.07, 1.59, 28.73], [1.14, 2.91, 28.86], [6.38, 8.01, 28.75], [2.33, 6.68, 27.91], [1.0, 5.5, 27.71], [3.7, 7.79, 28.01], [-0.97, 5.91, 26.76], [3.03, 9.7, 26.85], [-1.65, 2.4, 25.87], [-0.35, 3.79, 25.94], [4.67, 8.73, 25.74]], "relaxed_positions_A": [[-3.85, 7.71, 7.52], [-1.92, 5.77, 7.31], [-1.93, 5.78, 10.05], [-3.86, 7.71, 10.15], [-3.85, 7.71, 12.84], [-1.93, 5.78, 12.84], [-1.93, 5.78, 15.57], [-3.85, 7.71, 15.57], [-3.85, 7.71, 18.29], [-1.93, 5.78, 18.29], [-1.93, 5.73, 21.02], [-3.83, 7.71, 21.1], [3.74, 11.54, 23.97], [-1.8, 5.75, 23.67], [-3.85, 11.56, 7.52], [-1.92, 9.63, 7.31], [-1.93, 9.64, 10.05], [-3.86, 11.56, 10.15], [-3.85, 11.56, 12.84], [-1.93, 9.64, 12.84], [-1.93, 9.64, 15.57], [-3.85, 11.56, 15.57], [-3.85, 11.56, 18.29], [-1.93, 9.64, 18.29], [-1.98, 9.6, 21.02], [-3.83, 11.58, 20.99], [-3.76, 7.56, 24.0], [-1.92, 9.68, 24.09], [0.01, 3.85, 7.52], [-5.78, 9.63, 7.31], [1.93, 1.93, 10.05], [-0.0, 3.85, 10.15], [0.0, 3.85, 12.84], [-5.78, 9.64, 12.84], [-5.78, 9.64, 15.57], [0.0, 3.85, 15.57], [0.0, 3.85, 18.29], [-5.78, 9.64, 18.29], [1.89, 1.9, 21.07], [0.09, 3.92, 20.97], [-0.03, 15.34, 23.93], [-5.75, 9.65, 23.72], [0.01, 7.71, 7.52], [1.93, 5.77, 7.31], [1.93, 5.78, 10.05], [-0.0, 7.71, 10.15], [0.0, 7.71, 12.84], [1.93, 5.78, 12.84], [1.93, 5.78, 15.57], [0.0, 7.71, 15.57], [0.0, 7.71, 18.29], [1.93, 5.78, 18.29], [1.94, 5.79, 21.0], [0.02, 7.74, 21.0], [-0.01, 3.84, 23.92], [1.97, 5.79, 24.26], [0.01, 11.56, 7.52], [1.93, 9.63, 7.31], [1.93, 9.64, 10.05], [-0.0, 11.56, 10.15], [0.0, 11.56, 12.84], [1.93, 9.64, 12.84], [1.93, 9.64, 15.57], [0.0, 11.56, 15.57], [0.0, 11.56, 18.29], [1.93, 9.64, 18.29], [1.97, 9.64, 21.05], [-0.05, 11.51, 20.97], [0.03, 7.66, 23.56], [1.8, 9.57, 23.96], [-7.7, 7.71, 7.52], [1.93, 13.48, 7.31], [-5.78, 5.78, 10.05], [-0.0, 15.42, 10.15], [0.0, 15.42, 12.84], [1.93, 13.49, 12.84], [-5.78, 5.78, 15.57], [0.0, 15.42, 15.57], [0.0, 15.42, 18.29], [1.93, 13.49, 18.29], [-5.77, 5.8, 21.03], [-0.01, 15.37, 21.02], [-0.09, 11.52, 23.5], [1.83, 13.42, 23.72], [3.86, 7.71, 7.52], [-1.92, 13.48, 7.31], [5.78, 5.78, 10.05], [3.85, 7.71, 10.15], [3.85, 7.71, 12.84], [-1.93, 13.49, 12.84], [-1.93, 13.49, 15.57], [3.85, 7.71, 15.57], [3.85, 7.71, 18.29], [-1.93, 13.49, 18.29], [5.76, 5.83, 21.08], [3.81, 7.68, 21.11], [3.79, 3.85, 23.55], [5.66, 5.68, 23.95], [-3.85, 3.85, 7.52], [5.79, 9.63, 7.31], [-1.93, 1.93, 10.05], [3.85, 11.56, 10.15], [3.85, 11.56, 12.84], [5.78, 9.64, 12.84], [-1.93, 1.93, 15.57], [3.85, 11.56, 15.57], [3.85, 11.56, 18.29], [5.78, 9.64, 18.29], [-1.87, 1.98, 20.88], [3.81, 11.57, 21.04], [4.05, 7.98, 23.91], [-1.81, 2.02, 23.37], [3.84, 5.51, 43.1], [2.58, 4.24, 43.1], [5.11, 6.77, 43.1], [-4.38, 10.14, 42.14], [-0.78, 13.73, 42.14], [-5.15, 6.79, 41.07], [-3.89, 8.05, 41.15], [1.31, 13.24, 41.16], [-2.58, 11.93, 40.07], [-3.84, 10.68, 40.08], [-1.31, 13.19, 40.08], [1.89, 3.56, 39.09], [5.81, 7.46, 39.09], [-6.43, 8.08, 38.07], [-5.18, 9.34, 38.07], [0.02, 14.52, 38.07], [3.85, 5.51, 37.03], [2.59, 4.24, 37.03], [5.1, 6.77, 37.03], [-4.5, 10.01, 36.01], [-0.65, 13.86, 36.01], [-5.15, 6.79, 34.99], [-3.89, 8.06, 35.0], [1.31, 13.23, 35.0], [-2.58, 11.93, 33.96], [-3.83, 10.67, 33.96], [-1.32, 13.2, 33.95], [1.92, 3.58, 32.94], [5.78, 7.44, 32.94], [-6.43, 8.08, 31.92], [-5.18, 9.34, 31.92], [0.02, 14.52, 31.92], [3.86, 5.49, 30.88], [2.53, 4.29, 30.87], [5.17, 6.7, 30.89], [-4.57, 10.04, 29.85], [-0.55, 13.87, 29.86], [-5.01, 6.87, 28.72], [-3.77, 8.17, 28.88], [1.47, 13.27, 28.83], [-2.46, 12.0, 28.0], [-3.9, 11.01, 27.94], [-1.03, 13.03, 27.81], [1.71, 3.51, 26.81], [5.64, 7.14, 26.87], [-6.5, 8.11, 26.49], [-5.17, 9.25, 26.67], [-0.08, 14.73, 25.89], [-1.3, 10.65, 43.1], [-2.56, 9.38, 43.1], [-0.02, 11.91, 43.1], [-1.81, 7.57, 42.14], [1.79, 11.16, 42.14], [-2.58, 4.22, 41.07], [-1.33, 5.48, 41.15], [3.88, 10.67, 41.16], [-0.01, 9.36, 40.07], [-1.27, 8.11, 40.08], [1.26, 10.62, 40.08], [-3.25, 8.7, 39.09], [0.67, 12.6, 39.09], [-3.86, 5.51, 38.07], [-2.61, 6.78, 38.07], [2.59, 11.95, 38.07], [-1.29, 10.65, 37.03], [-2.55, 9.38, 37.03], [-0.04, 11.91, 37.03], [-1.93, 7.44, 36.01], [1.92, 11.29, 36.01], [-2.58, 4.22, 34.99], [-1.32, 5.49, 35.0], [3.88, 10.67, 35.0], [-0.01, 9.36, 33.96], [-1.26, 8.1, 33.96], [1.25, 10.63, 33.95], [-3.22, 8.72, 32.94], [0.64, 12.57, 32.94], [-3.86, 5.51, 31.92], [-2.61, 6.78, 31.92], [2.59, 11.95, 31.92], [-1.29, 10.68, 30.86], [-2.56, 9.44, 30.9], [0.0, 11.91, 30.85], [-1.91, 7.48, 29.87], [1.93, 11.26, 29.85], [-2.71, 4.13, 28.8], [-1.5, 5.44, 28.86], [3.81, 10.51, 28.78], [0.0, 9.34, 27.83], [-1.15, 7.98, 27.77], [1.14, 10.71, 27.75], [-3.07, 9.04, 26.94], [0.93, 12.76, 26.77], [-3.89, 5.6, 26.24], [-3.1, 7.17, 25.92], [3.13, 11.68, 25.96], [1.27, 8.08, 43.1], [0.01, 6.81, 43.1], [2.54, 9.34, 43.1], [0.76, 5.0, 42.14], [4.36, 8.59, 42.14], [-0.01, 1.65, 41.07], [1.24, 2.91, 41.15], [6.45, 8.1, 41.16], [2.56, 6.79, 40.07], [1.3, 5.54, 40.08], [3.83, 8.05, 40.08], [-0.68, 6.13, 39.09], [3.24, 10.03, 39.09], [-1.29, 2.94, 38.07], [-0.04, 4.21, 38.07], [5.16, 9.38, 38.07], [1.28, 8.08, 37.03], [0.02, 6.81, 37.03], [2.53, 9.34, 37.03], [0.63, 4.87, 36.01], [4.49, 8.72, 36.01], [-0.01, 1.65, 34.99], [1.25, 2.92, 35.0], [6.45, 8.1, 35.0], [2.56, 6.8, 33.96], [1.31, 5.53, 33.96], [3.82, 8.06, 33.95], [-0.65, 6.15, 32.94], [3.21, 10.0, 32.94], [-1.29, 2.94, 31.92], [-0.04, 4.21, 31.92], [5.16, 9.38, 31.92], [1.27, 8.07, 30.88], [0.01, 6.81, 30.87], [2.53, 9.33, 30.9], [0.55, 4.86, 29.85], [4.49, 8.65, 29.89], [-0.08, 1.59, 28.74], [1.13, 2.91, 28.89], [6.38, 8.01, 28.77], [2.33, 6.68, 27.92], [1.0, 5.5, 27.72], [3.69, 7.79, 28.03], [-0.99, 5.91, 26.76], [3.03, 9.7, 26.86], [-1.66, 2.41, 25.9], [-0.37, 3.8, 25.96], [4.67, 8.74, 25.74]], "largest_force_eV_per_A": 0.068}, "run_times": ["structure search with the learned potential PET-MAD and D3 (256 atoms): 413 s on 16 vCPUs (AMD EPYC).", "r²SCAN+rVV10 potentials and edges of a bulk crystal in our DFT code, 2 runs (2 to 8 atoms): 5 to 6 s each on 16 vCPUs (AMD EPYC).", "HSE06 band edges of a bulk crystal in our DFT code, 2 runs (2 to 8 atoms): 6 to 12 s each on 16 vCPUs (AMD EPYC).", "r²SCAN+rVV10 relaxation of a slab in our DFT code, 3 runs (112 to 256 atoms): 162 to 1,236 s each on 16 vCPUs (AMD EPYC, Intel Xeon).", "r²SCAN+rVV10 single point of a slab in our DFT code, 3 runs (112 to 256 atoms): 74 to 711 s each on 16 vCPUs (AMD EPYC, Intel Xeon)."]}